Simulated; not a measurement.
{"property": "segregation of a dopant, solute or vacancy to a planar fault", "host": "Ti", "host_structure": "hcp", "fault": "top of the slip by 1/3[-1 2 -1 0] on (1 0 -1 0)", "guest": "Si on a site of Ti", "series": ["Guests on sites of Ti at the top of the slip by 1/3[-1 2 -1 0] on (1 0 -1 0) in hcp Ti"], "definition": "A segregation energy is that of the cell with the guest at a site, less that with it at the reference, 11.1 Å from the fault's middle. A negative one means that the fault binds the guest. The crystal has slipped by 0.35 of the vector, where its energy is highest, so a negative one lowers the barrier to slip.", "method": "r²SCAN, with plane waves and PAW, in a fixed periodic cell of 144 sites, in which the faults lie 23 Å apart and the guest 11.0 Å from its images. The learned potential PET-MAD, which knows no charge, relaxed 15 starts, with the guest or its neighbours pushed off each site. r²SCAN relaxed every atom, from each ideal site, keeping each start's symmetry, with each atomic plane's centre held sideways. The plane waves faded out smoothly about a cutoff of 360 eV, with Gaussian smearing of 0.2 eV, and energies are taken to zero width. It was relaxed on 3×3×1 k-points, and its energy is on 6×6×2. The DFT code's search for lower electronic states ran on each final structure, on the coarser mesh, and included magnetic ones. PBEsol and RPBE repeated the main sites as single points on r²SCAN's structures, at 330 and 330 eV. The structures were scaled by 0.989 for PBEsol and 1.011 for RPBE, which brings the pure host to that functional's own volume. There is no spin–orbit coupling, and no vibration or temperature. Neighbours are listed out to 3.51 Å, or to 1.22 times the nearest one's distance if that is more.", "known_errors": "These segregation energies haven't been checked against measurements. Wider or longer cells, or denser k-meshes, moved the energies of ten substitutional solutes in nonmagnetic elemental metals by 0.005 eV (5%) on average, and at most by 0.02. Larger cells weren't tried in compounds. A search with three times the starts and no symmetry changed one of 13 cases drawn at random, none of them an interstitial, by over 0.01 eV. That was Ni in TiN, by 0.06, which can leave its site in several directions. A metal's expansion is an estimate, corrected by the finer mesh's stress and a guessed stiffness, and can differ by 0.05 Å from its relaxed structure's.", "doubts": ["Some of these results are doubtful; see the notes after them."], "segregation_energy_on_the_site_nearest_the_fault's_middle_eV": {"PBEsol": 0.515, "RPBE": 0.488}, "lowest_site_near_the_fault": {"height_ang": -1.85, "segregation_energy_eV": {"PBEsol": -0.075, "RPBE": -0.154}}, "sites": [{"height_ang": -0.81, "segregation_energy_eV": {"PBEsol": 0.515, "RPBE": 0.488}, "r2SCAN": {"without_the_guest": {"neighbours_ang": "1 Ti at 2.703, 6 Ti at 2.935, 2 Ti at 2.994, 2 Ti at 3.014, 2 Ti at 3.416", "moment_muB": -0.44}, "neighbours_ang": "1 Ti at 2.716, 1 Ti at 2.760, 1 Ti at 2.787, 2 Ti at 2.832, 2 Ti at 2.871, 1 Ti at 2.882, 2 Ti at 2.929, 1 Ti at 3.038", "move_off_the_site_ang": 0.17, "moment_muB": 0.01}}, {"height_ang": -1.85, "segregation_energy_eV": {"PBEsol": -0.075, "RPBE": -0.154}, "r2SCAN": {"without_the_guest": {"neighbours_ang": "1 Ti at 2.703, 2 Ti at 2.801, 2 Ti at 2.898, 6 Ti at 2.935", "moment_muB": 0.41}, "neighbours_ang": "1 Ti at 2.655, 2 Ti at 2.721, 3 Ti at 2.832, 1 Ti at 2.861, 2 Ti at 2.866, 2 Ti at 2.875", "move_off_the_site_ang": 0.0, "moment_muB": 0.01}}, {"height_ang": -3.42, "r2SCAN": {"without_the_guest": {"neighbours_ang": "2 Ti at 2.801, 4 Ti at 2.898, 2 Ti at 2.936, 2 Ti at 2.957, 2 Ti at 2.994", "moment_muB": 0.0}, "neighbours_ang": "2 Ti at 2.745, 2 Ti at 2.794, 2 Ti at 2.805, 1 Ti at 2.842, 2 Ti at 2.856, 1 Ti at 2.865, 1 Ti at 2.891, 1 Ti at 2.965", "move_off_the_site_ang": 0.06, "moment_muB": -0.0}}, {"height_ang": -9.42, "r2SCAN": {"without_the_guest": {"neighbours_ang": "2 Ti at 2.866, 4 Ti at 2.879, 6 Ti at 2.936", "moment_muB": -0.01}, "neighbours_ang": "2 Ti at 2.787, 4 Ti at 2.797, 2 Ti at 2.851, 4 Ti at 2.868", "move_off_the_site_ang": 0.01, "moment_muB": 0.0}}, {"height_ang": 11.1, "role": "the reference", "stands_at_eV": 0.0, "r2SCAN": {"without_the_guest": {"neighbours_ang": "2 Ti at 2.866, 4 Ti at 2.876, 4 Ti at 2.936, 2 Ti at 2.943", "moment_muB": -0.0}, "neighbours_ang": "2 Ti at 2.784, 4 Ti at 2.796, 2 Ti at 2.859, 4 Ti at 2.872", "move_off_the_site_ang": 0.0, "moment_muB": 0.0}}], "clean_fault_r2SCAN": {"energy_mJ_per_m2": 294, "expansion_along_the_normal_ang": 0.18, "volume_for_each_site_ang3": 17.45}, "perfect_crystal_r2SCAN": {"space_group": "P6_3/mmc (194)", "unstrained_cell_to_which_the_indices_refer": {"a_ang": 2.936, "b_ang": 2.936, "c_ang": 4.639, "alpha": 90.0, "beta": 90.0, "gamma": 120.0}, "bulk_modulus_at_fixed_shape_and_sites_GPa": 117}, "structures_r2SCAN": {"about": "The atoms are those nearest the guest, in Å from it, with z along the fault's normal.", "cell_ang": [[5.872, -9.278, 0.0], [5.872, 9.278, 0.0], [0.44, 0.0, 23.067]], "at_a_height_of_-0.81_ang": ["Si 0.000 0.000 0.000", "Ti 0.560 0.000 2.658", "Ti -2.751 0.000 0.220", "Ti -1.330 0.000 -2.450", "Ti 1.502 2.255 -0.826", "Ti 1.502 -2.255 -0.826", "Ti -1.332 2.346 -0.980", "Ti -1.332 -2.346 -0.980", "Ti 1.530 0.000 -2.442", "Ti -0.944 2.239 1.636", "Ti -0.944 -2.239 1.636", "Ti 3.031 0.000 0.212", "Ti 2.095 2.333 1.853", "Ti 2.095 -2.333 1.853", "Ti -2.464 0.000 2.873", "Ti 0.111 2.334 -3.445", "Ti 0.111 -2.334 -3.445", "Ti 3.517 0.000 2.838", "Ti 0.110 4.630 0.100", "Ti 0.110 -4.630 0.100", "Ti -3.883 -2.327 1.722", "Ti -3.883 2.327 1.722", "Ti -4.235 -2.312 -0.914", "Ti -4.235 2.312 -0.914", "Ti -4.258 0.000 -2.455", "Ti 0.524 2.292 4.318", "Ti 0.524 -2.292 4.318", "Ti -2.814 -2.327 -3.418", "Ti -2.814 2.327 -3.418", "Ti 0.109 0.000 -5.053"], "at_the_reference": ["Si 0.000 0.000 0.000", "Ti 0.001 -2.266 -1.617", "Ti 0.001 2.266 -1.617", "Ti -1.407 -2.275 0.813", "Ti -1.407 2.275 0.813", "Ti 1.409 -2.275 0.813", "Ti 1.409 2.275 0.813", "Ti 1.408 0.000 2.488", "Ti -1.408 0.000 2.489", "Ti 2.871 0.000 -0.040", "Ti -2.870 0.000 -0.039", "Ti -1.464 0.000 -2.472", "Ti 1.465 0.000 -2.473", "Ti -2.986 -2.348 -1.711", "Ti -2.986 2.348 -1.711", "Ti 2.987 -2.349 -1.711", "Ti 2.987 2.349 -1.711", "Ti 0.001 -2.341 3.455", "Ti 0.001 2.341 3.455", "Ti 0.001 4.636 -0.012", "Ti 0.001 -4.636 -0.012", "Ti -1.459 -2.305 -4.207", "Ti -1.459 2.305 -4.207", "Ti 1.460 -2.305 -4.206", "Ti 1.460 2.305 -4.206", "Ti -4.382 -2.315 0.847", "Ti -4.382 2.315 0.847", "Ti 4.383 -2.315 0.847", "Ti 4.383 2.315 0.847", "Ti 2.927 -2.312 3.377"]}, "notes_on_the_results": {"doubts": ["r²SCAN gave the host's atoms moments of up to 0.65 μB, though it isn't a magnet, and magnetised the fault even without a guest. It tends to overstate metals' magnetism."]}, "run_times": ["r²SCAN relaxation of the perfect crystal, in the DFT code (2 atoms): 17 s on 8 vCPUs (AMD EPYC).", "r²SCAN single points of the perfect crystal, in the DFT code (18 atoms): 259 s on 8 vCPUs (AMD EPYC).", "r²SCAN relaxations and single points along a slip, in the DFT code, 2 runs (18 atoms): 1,032 to 3,156 s each on 16 vCPUs (AMD EPYC).", "a search of a guest's sites and forms on the learned potential PET-MAD (144 atoms): 45 s on 16 vCPUs (AMD EPYC).", "r²SCAN runs of the wide cell without a guest, in the DFT code, 2 runs (144 atoms): 264 to 595 s each on 16 vCPUs (AMD EPYC, Intel Xeon).", "r²SCAN relaxation and single point of a guest at one site, in the DFT code, 5 runs (144 atoms): 6,432 to 19,854 s each on 32 vCPUs (AMD EPYC, AMD EPYC 9755, Intel Xeon).", "PBEsol search for the perfect crystal's volume, in the DFT code (2 atoms): 5 s on 8 vCPUs (AMD EPYC).", "PBEsol single points on r²SCAN's structures, in the DFT code, 3 runs (144 atoms): 1,207 to 2,704 s each on 16 vCPUs (AMD EPYC 9755, Intel Xeon).", "RPBE search for the perfect crystal's volume, in the DFT code (2 atoms): 7 s on 8 vCPUs (AMD EPYC).", "RPBE single points on r²SCAN's structures, in the DFT code, 3 runs (144 atoms): 1,621 to 3,221 s each on 16 vCPUs (AMD EPYC 9755, Intel Xeon)."]}